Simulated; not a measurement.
{"series": "Ordered monolayers: R–COOH → RCOO* + ½ H₂; bare Re(0001); 3.81 molecules per nm²", "what_changes": "the tail", "about": "These values are gathered from the members' own records, and the series may have further members that aren't given here. A pair of members is compared in the methods that have both. The methods disagree on it if two put it in opposite orders, each by more than any stated margin, and it's otherwise too close to tell if one is within that margin. Signs are counted likewise. A percentage is null where the mean size is within the margin. Agreement between methods doesn't show that they're right.", "quantities": [{"quantity": "the energy of the equation, per molecule, in eV", "methods_and_checks": ["Plane-wave PAW DFT in VASP 6.6.1, at 0 K with no vibrations. rev-vdW-DF2 relaxed the structures, and r²SCAN+rVV10, optB88-vdW and BEEF-vdW are single points on those. These calculations missed our marks against measured monolayers, as their changes of work function are off by 69 to 87%, mostly too negative, and their energies are unchecked. A second, harder search of 55 random layers found a packing over 0.1 eV lower for 3 of them, by up to 0.3 eV (16%). It moved their changes of work function, which depend strongly on the packing, by about 0.14 eV (12%) on average, and by up to 1.6 eV."], "members": [{"member": "R = butyl", "rev-vdW-DF2": -1.73, "r²SCAN+rVV10": -1.91, "optB88-vdW": -1.94, "BEEF-vdW": -1.26}, {"member": "R = phenyl", "note": "A ring has leant over, and binds the metal through its own carbons, so its values are unlike an upright layer's, which in BEEF-vdW is often the lower.", "rev-vdW-DF2": -1.97, "r²SCAN+rVV10": -2.22, "optB88-vdW": -1.97, "BEEF-vdW": -1.16}, {"member": "R = octyl", "rev-vdW-DF2": -2.05, "r²SCAN+rVV10": -2.21, "optB88-vdW": -2.38, "BEEF-vdW": -1.63}, {"member": "R = 1H,1H,2H,2H-perfluorodecyl", "rev-vdW-DF2": -1.99, "r²SCAN+rVV10": -2.45, "optB88-vdW": -2.61, "BEEF-vdW": -1.85}, {"member": "R = dodecyl", "rev-vdW-DF2": -2.38, "r²SCAN+rVV10": -2.54, "optB88-vdW": -2.85, "BEEF-vdW": -1.86}, {"member": "R = octadecyl", "rev-vdW-DF2": -2.89, "r²SCAN+rVV10": -3.03, "optB88-vdW": -3.58, "BEEF-vdW": -2.37}], "agreement": {"margin": 0.1, "all methods": {"on_each_member's_sign": {"agree": 6, "disagree": 0}, "on_each_pair's_order": {"agree": 10, "disagree": 0, "too_close_to_tell": 5}}, "r²SCAN+rVV10 against rev-vdW-DF2": {"on_each_member's_sign": {"agree": 6, "disagree": 0}, "on_each_pair's_order": {"agree": 11, "disagree": 0, "too_close_to_tell": 4}, "mean_difference": -0.225, "mean_absolute_difference_as_percent_of_the_mean_size": 10.4, "mean_absolute_difference_in_changes_between_members_as_percent_of_their_mean_size": 26.7}, "optB88-vdW against rev-vdW-DF2": {"on_each_member's_sign": {"agree": 6, "disagree": 0}, "on_each_pair's_order": {"agree": 11, "disagree": 0, "too_close_to_tell": 4}, "mean_difference": -0.387, "mean_absolute_difference_as_percent_of_the_mean_size": 17.8, "mean_absolute_difference_in_changes_between_members_as_percent_of_their_mean_size": 68.0}, "BEEF-vdW against rev-vdW-DF2": {"on_each_member's_sign": {"agree": 6, "disagree": 0}, "on_each_pair's_order": {"agree": 10, "disagree": 0, "too_close_to_tell": 5}, "mean_difference": 0.48, "mean_absolute_difference_as_percent_of_the_mean_size": 22.1, "mean_absolute_difference_in_changes_between_members_as_percent_of_their_mean_size": 52.2}}}, {"quantity": "the change of work function, in eV", "methods_and_checks": ["Plane-wave PAW DFT in VASP 6.6.1, at 0 K with no vibrations. rev-vdW-DF2 relaxed the structures, and r²SCAN+rVV10, optB88-vdW and BEEF-vdW are single points on those. These calculations missed our marks against measured monolayers, as their changes of work function are off by 69 to 87%, mostly too negative, and their energies are unchecked. A second, harder search of 55 random layers found a packing over 0.1 eV lower for 3 of them, by up to 0.3 eV (16%). It moved their changes of work function, which depend strongly on the packing, by about 0.14 eV (12%) on average, and by up to 1.6 eV."], "members": [{"member": "R = butyl", "rev-vdW-DF2": -1.42, "r²SCAN+rVV10": -1.52, "optB88-vdW": -1.36, "BEEF-vdW": -1.31}, {"member": "R = phenyl", "note": "A ring has leant over, and binds the metal through its own carbons, so its values are unlike an upright layer's, which in BEEF-vdW is often the lower.", "rev-vdW-DF2": -1.51, "r²SCAN+rVV10": -1.58, "optB88-vdW": -1.44, "BEEF-vdW": -1.37}, {"member": "R = octyl", "rev-vdW-DF2": -1.66, "r²SCAN+rVV10": -1.76, "optB88-vdW": -1.59, "BEEF-vdW": -1.54}, {"member": "R = 1H,1H,2H,2H-perfluorodecyl", "r²SCAN+rVV10": 0.2}, {"member": "R = dodecyl", "rev-vdW-DF2": -1.66, "r²SCAN+rVV10": -1.76, "optB88-vdW": -1.6, "BEEF-vdW": -1.54}, {"member": "R = octadecyl", "rev-vdW-DF2": -1.72, "r²SCAN+rVV10": -1.83, "optB88-vdW": -1.66, "BEEF-vdW": -1.6}]}]}